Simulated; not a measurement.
{"material": "I-42m Cu₂ZnSiTe₄(001) on Fm-3m CaS(100)", "family": "junctions of semiconductors and insulators", "design": {"substrate": "CaS", "film": "Cu2ZnSiTe4", "fit": 1}, "method": "One abrupt interface between two stoichiometric slabs in vacuum, at 0 K, with the film strained to the substrate. Indices are on the axes of each space group's standard setting. Each crystal was relaxed beforehand in r²SCAN+rVV10 in VASP. The learned potential PET-MAD ranked its faces and endings, and with D3 chose the arrangement, and but for magnetic metals and some other magnets set the film's thinning and inner displacements and each slab's far face, which DFT holds as they are. r²SCAN+rVV10 in our DFT code (PAW, 480 eV, dipole correction) relaxed up to 6 Å on each side of the interface, and the same atoms of each slab alone, for up to three pairs of endings. The values are those of the pair with the highest work of separation less the cost of its two cuts, which is the potential's less what the bare slabs gain in DFT. Band edges are those of the unstrained bulk crystals in HSE06, plus any spin–orbit shift from r²SCAN in VASP, lined up by the atoms' potentials in each slab's middle, and followed to the interface along any field there.", "check_against_measurements": {"summary": "The valence offsets were compared with published measurements on 103 pairs, whatever face was measured, and the conduction offsets on 40, many of them derived from measured gaps. They were 0.91 and 0.93 eV off (root mean square). Half of the valence offsets were within 0.38 eV, but 19 missed by over 1 eV, and the worst by 3.9 eV. Sorted afterwards, those with a face that is said to be made neutral by a partly filled plane, or with a warning of a field, did no better than predicting no change, and those with a gap of over 6 eV were about 1.2 eV off. The work and the dipole are unchecked. About a fifth of the library was added after this comparison: most of its magnets, ordered alloys and semimetals, every crystal of over 24 atoms, and those with Pr, Nd or a noble gas.", "properties": {"valence offset": {"bar": "missed, with a mean error in a change of 0.92 eV, against a bar of 0.35 and 1.76 for predicting no change", "least_change_taken_as_resolved": "0.95 eV"}, "conduction offset": {"bar": "missed, with a mean error in a change of 0.70 eV, against a bar of 0.35 and 1.42 for predicting no change", "least_change_taken_as_resolved": "0.95 eV"}}}, "warnings": ["Nothing tests how far the two crystals would react in time, or whether this interface could be grown. Other faces, endings or oxygen contents can give very different values."], "caution": "Some of these results are doubtful; see the notes after them.", "substrate": {"formula": "CaS", "space_group": "Fm-3m", "lattice_lengths_A": [5.684, 5.684, 5.684], "face": "(100)", "cells_in_the_ending": 1, "outer_planes_before_relaxing": "CaS, CaS at 2.8 Å", "on_the_relaxed_bare_face": "each element's outermost atom lies at a depth of 0.0 Å for S and 0.1 Å for Ca", "hse06_gap_eV": 3.4, "r2scan_rvv10_gap_without_spin_orbit_coupling_eV": 2.75, "spin_orbit_coupling_included": false, "bare_ionisation_energy_eV": 5.45, "bare_electron_affinity_eV": 2.06}, "film": {"formula": "Cu2ZnSiTe4", "space_group": "I-42m", "lattice_lengths_A": [5.952, 5.952, 11.845], "face": "(001)", "cells_in_the_ending": 1, "outer_planes_before_relaxing": "Cu, Te₂ at 1.4 Å, ZnSi at 3.0 Å (the cut goes through a plane of Cu₂, and leaves it partly filled, with Cu)", "on_the_relaxed_bare_face": "each element's outermost atom lies at a depth of 0.0 Å for Cu, 0.3 Å for Te, 1.8 Å for Zn and 1.9 Å for Si", "note": "The lattice lengths are the unstrained crystal's, and the bare levels the strained film's.", "hse06_gap_eV": 0.88, "r2scan_rvv10_gap_without_spin_orbit_coupling_eV": 0.5, "spin_orbit_coupling_included": true, "bare_ionisation_energy_eV": 4.57, "bare_electron_affinity_eV": 3.69}, "fit": "1 cell of Cu₂ZnSiTe₄(001) on 2 of CaS(100), with [100] along [001], in 32.3 Å² and 60 atoms; the film is strained by −4.5% and −4.5% in the plane and +5.3% along its normal", "values": {"valence_offset_eV": 1.7, "conduction_offset_eV": -0.82, "work_of_separation_J_per_m2": 0.78, "shortest_distance_across_A": 2.25, "interface_dipole_eV": 0.82, "alignment": "straddling (type I), with the lower conduction edge in Cu₂ZnSiTe₄ and the higher valence edge in Cu₂ZnSiTe₄"}, "standard_errors": {}, "definitions": {"valence_offset_eV": "The film's valence edge less the substrate's.", "conduction_offset_eV": "The film's conduction edge less the substrate's.", "work_of_separation_J_per_m2": "The energy to part the interface into two relaxed slabs, with the film still strained.", "shortest_distance_across_A": "The shortest distance between an atom of the substrate and one of the film.", "interface_dipole_eV": "How far joining raises the film's levels against the substrate's, from where a common vacuum level puts them."}, "search": ["the learned potential PET-MAD, with D3's dispersion, relaxed 32 placings, and has a work of separation of 0.83 J/m² for this one", "CaS ends, before relaxing and in one cell of its face, in CaS, CaS at 2.8 Å", "Cu₂ZnSiTe₄ ends, before relaxing and in one cell of its face, in Cu, Te₂ at 1.4 Å, ZnSi at 3.0 Å (the cut goes through a plane of Cu₂, and leaves it partly filled, with Cu)"], "other_endings": [], "bonding": "shortest distance across 2.25 Å (Cu–S, the film's atom first); contacts within 1.17 times their covalent radii and 0.7 Å of both atoms' shortest: Cu–S 3.1 per nm² at 2.25 Å, Te–Ca 6.2 per nm² at 3.28–3.31 Å", "structure": {"cell_A": [[4.019, 4.019, 0.0], [-4.019, 4.019, 0.0], [0.0, 0.0, 56.0]], "symbols": "Ca S Ca S Ca S Ca S Ca S Ca S Ca S Ca S Ca S Ca S Ca S Ca S Ca S Ca S Cu Te Te Zn Si Te Te Cu Cu Te Te Zn Si Te Te Cu Cu Te Te Zn Si Te Te Cu Cu Te Te Zn Si Te Te Cu", "substrate_atoms": 28, "positions_from_the_learned_potential_A": [[-4.02, 4.02, 6.85], [-2.01, 6.03, 6.77], [-2.01, 6.03, 9.61], [0.0, 8.04, 9.64], [0.0, 0.0, 12.47], [2.01, 2.01, 12.47], [2.01, 2.01, 15.31], [0.0, 0.0, 15.31], [0.0, 0.0, 18.15], [-2.01, 6.03, 18.15], [2.0, 2.02, 21.0], [0.0, 8.03, 20.99], [0.01, 8.01, 23.79], [1.97, 2.03, 23.79], [0.0, 4.02, 6.85], [-2.01, 2.01, 6.77], [-2.01, 2.01, 9.61], [0.0, 4.02, 9.64], [-0.0, 4.02, 12.47], [-2.01, 2.01, 12.47], [2.01, 6.03, 15.31], [-0.0, 4.02, 15.31], [-0.0, 4.02, 18.15], [-2.01, 2.01, 18.15], [-2.0, 2.0, 20.98], [-0.01, 4.03, 20.99], [-0.03, 4.05, 23.8], [2.01, 6.01, 23.86], [-0.47, 6.02, 49.23], [1.22, 2.11, 48.97], [1.87, 5.91, 48.97], [-2.47, 4.01, 47.43], [1.54, 4.01, 47.32], [-0.44, 4.03, 45.75], [3.53, 4.0, 45.76], [-0.47, 2.0, 44.23], [-0.47, 6.03, 44.23], [1.54, 6.07, 42.7], [1.54, 1.95, 42.71], [1.55, 4.01, 41.11], [-2.47, 4.01, 41.11], [3.61, 4.02, 39.51], [-0.51, 4.01, 39.52], [-0.47, 6.02, 37.99], [-0.47, 2.01, 37.99], [1.54, 2.05, 36.47], [1.54, 5.97, 36.47], [-2.47, 4.01, 34.87], [1.55, 4.01, 34.87], [-0.41, 4.02, 33.27], [3.51, 4.01, 33.28], [-0.47, 2.0, 31.75], [-0.47, 6.03, 31.75], [1.55, 6.09, 30.2], [1.53, 1.97, 30.24], [1.54, 4.0, 28.62], [-2.5, 4.06, 28.62], [3.6, 3.81, 27.04], [-0.53, 4.12, 27.07], [-1.12, 1.94, 25.92]], "relaxed_positions_A": [[-4.02, 4.02, 6.85], [-2.01, 6.03, 6.77], [-2.01, 6.03, 9.61], [0.0, 8.04, 9.64], [0.0, 0.0, 12.47], [2.01, 2.01, 12.47], [2.01, 2.01, 15.31], [0.0, 0.0, 15.31], [0.0, 0.0, 18.15], [-2.01, 6.03, 18.15], [2.0, 2.01, 21.0], [0.01, 8.03, 20.98], [0.01, 8.01, 23.79], [1.97, 2.03, 23.79], [0.0, 4.02, 6.85], [-2.01, 2.01, 6.77], [-2.01, 2.01, 9.61], [0.0, 4.02, 9.64], [0.0, 4.02, 12.47], [-2.01, 2.01, 12.47], [2.01, 6.03, 15.31], [0.0, 4.02, 15.31], [0.0, 4.02, 18.15], [-2.01, 2.01, 18.15], [-2.0, 2.0, 20.98], [-0.01, 4.03, 20.99], [-0.03, 4.05, 23.8], [2.01, 6.01, 23.86], [-0.47, 6.03, 49.22], [1.21, 2.12, 48.96], [1.86, 5.92, 48.96], [-2.48, 4.02, 47.42], [1.54, 4.02, 47.31], [-0.44, 4.04, 45.74], [3.53, 4.01, 45.75], [-0.47, 2.01, 44.22], [-0.47, 6.04, 44.22], [1.54, 6.08, 42.7], [1.54, 1.96, 42.7], [1.55, 4.02, 41.1], [-2.48, 4.02, 41.1], [3.6, 4.03, 39.5], [-0.51, 4.02, 39.51], [-0.47, 6.03, 37.98], [-0.47, 2.02, 37.98], [1.54, 2.06, 36.46], [1.54, 5.98, 36.46], [-2.47, 4.02, 34.86], [1.54, 4.02, 34.86], [-0.42, 4.03, 33.26], [3.5, 4.02, 33.27], [-0.47, 2.01, 31.74], [-0.47, 6.04, 31.74], [1.54, 6.09, 30.21], [1.53, 1.97, 30.25], [1.53, 4.01, 28.63], [-2.5, 4.06, 28.64], [3.6, 3.81, 27.03], [-0.54, 4.11, 27.07], [-1.13, 1.94, 25.94]], "largest_force_eV_per_A": 0.014}, "notes_on_the_results": {"known_limit": "Our DFT code often warns that a k-mesh, which is shifted off Γ, lacks the crystal's symmetry. For 107 bulk crystals with that warning, the HSE06 gaps were within 0.1 eV of VASP's. Its effect on the slabs is untested. ", "warnings": ["Cu₂ZnSiTe₄'s bare levels, and so the dipole, are those of its partly filled plane, and may be far from a real surface's. So may the line-up, where the crystals hardly bond.", "Alone, the slab of Cu₂ZnSiTe₄ has rearranged, moving an atom of Cu by 1.2 Å. Its bare levels are that slab's, and the work is measured against it."]}, "run_times": ["structure search with the learned potential PET-MAD and D3 (60 atoms): 112 s on 16 vCPUs (AMD EPYC).", "r²SCAN+rVV10 potentials and edges of a bulk crystal in our DFT code, 2 runs (2 to 8 atoms): 4 to 8 s each on 16 vCPUs (AMD EPYC).", "HSE06 band edges of a bulk crystal in our DFT code, 2 runs (2 to 8 atoms): 10 to 17 s each on 16 vCPUs (AMD EPYC, Intel Xeon).", "r²SCAN+rVV10 relaxation of a slab in our DFT code, 3 runs (28 to 60 atoms): 27 to 136 s each on 16 vCPUs (AMD EPYC).", "r²SCAN+rVV10 single point of a slab in our DFT code, 3 runs (28 to 60 atoms): 9 to 102 s each on 16 vCPUs (AMD EPYC)."]}